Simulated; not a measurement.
{"formula": "LuCmSe3", "space_group": "Cmcm", "property": "magnetic ground state among collinear orders", "method": {"name": "r²SCAN+rVV10", "program": "dft", "known_error": "On compounds of Ce, Yb and the actinides in our tests, it told rightly whether a magnet has a net moment or is an antiferromagnet in 29 of 41, and gave moments to 30 of 43 that have no magnetic order."}, "notes": ["The moments are spins alone, and a site's is that within a sphere whose radius is about 0.4 of its atom's shortest bond.", "The values with spin–orbit coupling rest on a further run, with no atom moved and the spins started along c. All the others leave it out.", "Nearly all the compounds of Cm from which the hull is built are copies of like elements' compounds, so a missing competing phase is likelier than usual."], "caution": "Some of these results are doubtful; see the notes after them.", "values": {"magnetic_order": "antiferromagnetic", "kind_of_order_is_decided_in_this_method": false, "net_moment_μB_per_formula_unit": 0.0, "site_moments_μB": {"Cm": [6.76, -6.76]}, "with_spin_orbit": {"sizes_of_spin_moments_μB": {"Cm": 6.59}}, "without_it_on_the_same_k_points": {"sizes_of_spin_moments_μB": {"Cm": 6.76}}, "list_of_orders": [{"order": "the ground state's order (spins opposed in none of the Cm–Cm pairs at 3.96 Å, none at 5.31 Å and all at 6.77 Å)", "energy_meV_per_magnetic_atom": -0.5}, {"order": "spins opposed in all of the Cm–Cm pairs at 3.96 Å, half at 5.31 Å and half at 6.77 Å", "energy_meV_per_magnetic_atom": -0.2}, {"order": "parallel spins", "energy_meV_per_magnetic_atom": 0}, {"order": "spins opposed in none of the Cm–Cm pairs at 3.96 Å, half at 5.31 Å and none at 6.77 Å", "energy_meV_per_magnetic_atom": 0.6}]}, "structure": {"cell": {"a": 3.962, "b": 12.946, "c": 9.858}, "sites": [["Lu", "4a", 0, 0, 0], ["Cm", "4c", 0, 0.2508, 0.25], ["Se", "4c", 0, 0.9118, 0.25], ["Se", "8f", 0, 0.3558, 0.5639]], "relaxed_in": "r²SCAN+rVV10", "starting_structure": "a guess, made by putting other elements into another crystal's structure, with its cell estimated from like compounds, by learned potentials and a fit to DFT's volumes"}, "ground_state": {"method": "r²SCAN+rVV10", "program": "dft", "energy_above_hull_meV_per_atom": 0}, "notes_on_the_results": {"notes": ["By their coarse meshes of k-points, the list's energies can be several meV off.", "The magnetic order is undecided, since the lowest states are too close to rank with confidence. One of them has a net moment of 7.0 μB per formula unit, and the values are for another. Spins are parallel out to 5.31 Å, and opposed in all of the Cm–Cm pairs at 6.77 Å and in none at 7.72 Å. The spins form alternating (010) layers, 6.5 Å apart.", "This is the lowest state found from seven collinear starts. The list's distances and energies, per Cm, are from rougher runs with fewer k-points, on the structure relaxed from parallel spins. With the full k-points, and relaxed only where that promised a gain, this state lies 0.5 meV per Cm below parallel spins. Relaxing this order promised next to no gain, so its structure is the one to which the parallel start relaxed. The gap depends on the order: in r²SCAN+rVV10 and on the same k-points, another state, with a net moment of 7.0 μB per formula unit, has a gap that is 0.09 eV narrower. The list leaves out further states, from +0.7 up.", "The ground state's band edges weren't searched for again with spin–orbit coupling, so its gap with that may be too wide.", "At its size, the gap in r²SCAN+rVV10 is typically 20 to 40% too narrow, by our tests, and can be under half the real one."]}}